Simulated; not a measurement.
{"formula": "RaAg4S3", "space_group": "Cmcm", "property": "Bader charges", "method": {"name": "r²SCAN, with Bader's analysis of the density", "program": "our DFT code", "known_error": "In our tests on over 100 crystals, our DFT code's and VASP's mean charges of an element differed by 0.01 e in the median, and by about 0.3 e at most, in perchlorates, where our DFT code's match a calculation with all the electrons."}, "notes": ["A Bader charge is not an oxidation state: in a salt it's usually smaller, and in an alloy it also counts how the atoms share the space.", "Our own script averages the atoms' charges, and gives any maximum of the density on a bond between two like atoms of a non-metal or metalloid to those atoms.", "The values leave out spin–orbit coupling.", "The remaining notes are on the crystal's structure and ground state.", "Nearly all the compounds of Ra from which the hull is built are copies of like elements' compounds, so a missing competing phase is likelier than usual.", "r²SCAN puts Cu's and Ag's filled d levels too high, so such a compound's gap is typically 0.6 to 1.1 eV too narrow, and can close."], "values": {"mean_charges_e": {"Ag": 0.32, "Ra": 1.54, "S": -0.94}, "mean_basin_volumes_Å3": {"Ag": 18.9, "Ra": 30.6, "S": 25.2}}, "structure": {"cell": {"a": 4.351, "b": 14.85, "c": 11.259}, "sites": [["Ag", "8f", 0, 0.0004, 0.1276], ["Ag", "8f", 0, 0.3959, 0.0198], ["Ra", "4c", 0, 0.75, 0.25], ["S", "4c", 0, 0.426, 0.25], ["S", "8f", 0, 0.1601, 0.0608]], "relaxed_in": "r²SCAN", "starting_structure": "a guess, made by putting other elements into another crystal's structure, with its cell estimated from like compounds, by learned potentials and a fit to DFT's volumes"}, "ground_state": {"method": "r²SCAN", "program": "our DFT code", "energy_above_hull_meV_per_atom": 19, "magnetic_order": "none"}, "run_times": {"this_property": ["Our DFT code, r²SCAN single point with Bader charges (16 atoms, 120 k-points): 67 s on 4 vCPUs (Intel Xeon)."]}}